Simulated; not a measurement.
{"series": "A film of wurtzite Al₀.₆₇Sc₀.₃₃N (0001), 8 cation planes thick, at the polar bulk's lattice, between Pt(111) electrodes, polarised upwards, with one N moved from the film's outermost layer into the electrode", "what_changes": "the defect's depth, from the bottom", "about": "These values are gathered from the members' own records, and the series may have further members that aren't given here. A pair of members is compared in the methods that have both. The methods disagree on it if two put it in opposite orders, each by more than any stated margin, and it's otherwise too close to tell if one is within that margin. Signs are counted likewise. A percentage is null where the mean size is within the margin. Agreement between methods doesn't show that they're right.", "quantities": [{"quantity": "the energy to make the defect, in eV", "methods_and_checks": ["Each is a shorted, periodic stack at 0 K, relaxed in r²SCAN+rVV10 in VASP from one domain, with interfaces that the learned potential PET-MAD proposed. The other methods are single points on that structure. The electrodes are strained onto the film, by amounts and in cells that can differ between members. An alloy is one ordered arrangement. A stack with an electrode of pure Fe, Co or Ni has collinear spin, and any other has no spin, even if it's magnetic. A defect can trade electrons with the electrodes, and a charged one is then a sheet of charge, which can cost more than a dilute one would. These energies have no measured values to be checked against. Faces of nearly the same energy can have very different barriers, and the search can miss a lower one. Between HfO₂, Hf₀.₅Zr₀.₅O₂ and ZrO₂ on one electrode, beyond the usual shift between those films, 30% of the barriers differed by over 0.25 eV (14% of their mean), and the worst by 2.5 eV, which can reverse the change on switching. So such a difference may come from the face that was found, and not from the film or electrode."], "members": [{"member": "at the bottom face", "note": "There is one in 55 Å², and the emptied site is -0.5 Å above the bottom cation plane and the atom is -4.0 Å above the bottom cation plane. It has doubts on a distorted electrode.", "r²SCAN+rVV10": 1.98, "PBEsol": 1.88, "LDA": 1.82, "RPBE": 2.05}, {"member": "at the top face", "note": "There is one in 55 Å², and the emptied site is 17.0 Å above the bottom cation plane and the atom is 21.3 Å above the bottom cation plane. It has doubts on a distorted electrode.", "r²SCAN+rVV10": 3.1, "PBEsol": 2.81, "LDA": 2.66, "RPBE": 3.3}], "agreement": {"margin": 0.05, "all methods": {"on_each_member's_sign": {"agree": 2, "disagree": 0}, "on_each_pair's_order": {"agree": 1, "disagree": 0}}, "PBEsol against r²SCAN+rVV10": {"on_each_member's_sign": {"agree": 2, "disagree": 0}, "on_each_pair's_order": {"agree": 1, "disagree": 0}, "mean_difference": -0.195, "mean_absolute_difference_as_percent_of_the_mean_size": 7.7, "mean_absolute_difference_in_changes_between_members_as_percent_of_their_mean_size": 17.0}, "LDA against r²SCAN+rVV10": {"on_each_member's_sign": {"agree": 2, "disagree": 0}, "on_each_pair's_order": {"agree": 1, "disagree": 0}, "mean_difference": -0.3, "mean_absolute_difference_as_percent_of_the_mean_size": 11.8, "mean_absolute_difference_in_changes_between_members_as_percent_of_their_mean_size": 25.0}, "RPBE against r²SCAN+rVV10": {"on_each_member's_sign": {"agree": 2, "disagree": 0}, "on_each_pair's_order": {"agree": 1, "disagree": 0}, "mean_difference": 0.135, "mean_absolute_difference_as_percent_of_the_mean_size": 5.3, "mean_absolute_difference_in_changes_between_members_as_percent_of_their_mean_size": 11.6}}}]}